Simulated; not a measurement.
{"material": "amorphous Si₄₇La₃₆Y₁₇ oxide", "family": "silicate, aluminate and oxynitride glasses", "design": {"Al": 0, "Mg": 0, "Sr": 0, "La": 36, "Y": 17, "Sc": 0, "Ta": 0, "Ti": 0, "nitrogen": 0}, "nominal_atomic_percent": {"Si": 17.18, "La": 13.16, "Y": 6.22, "O": 63.44}, "method": "One small cell of this glass, which a learned potential quenched from the melt. r²SCAN in the DFT code relaxed the atoms without spin, in a cell whose volume the potential had set, and HSE06 was run on the result. A gap lies between a cell's highest filled and lowest empty levels at Γ, so tail and defect states count. The formation energy is from the elements' crystals and O₂ and N₂ molecules, with no correction. The quench is many orders of magnitude faster than any real melt's, and the glass has no hydrogen or pores, so a deposited film may be denser or lighter. This composition may crystallise or unmix when it is really melted.", "check_against_measurements": "None of these values has been checked against measurements.", "atoms_in_the_cell": {"La": 11, "O": 52, "Si": 14, "Y": 5}, "shows_crystalline_order": false, "formation_energy_ev_per_atom": -3.391, "r2scan_gap_ev": 4.677, "hse06_gap_ev": 5.815, "relaxation": {"converged": true, "steps": 7, "energy_change_ev": -0.182, "largest_force_left_ev_per_angstrom": 0.053}, "structure_from_the_learned_potential": {"cubic_cell_side_angstrom": 10.579, "positions_angstrom": {"La": [[4.769, 0.117, 5.362], [7.125, 0.433, 2.116], [1.568, 7.343, 2.087], [4.238, 2.612, 0.718], [10.286, 6.589, 5.729], [10.026, 4.259, 9.996], [0.829, 0.626, 0.249], [7.434, 3.034, 5.169], [7.179, 1.121, 8.983], [0.382, 2.218, 7.036], [6.606, 6.634, 10.057]], "O": [[7.242, 9.722, 7.285], [5.61, 0.606, 0.212], [10.053, 1.751, 2.076], [2.697, 6.248, 7.374], [8.325, 4.929, 1.465], [5.593, 8.394, 8.809], [0.02, 2.196, 9.25], [1.414, 6.913, 4.385], [3.379, 5.91, 1.348], [5.021, 2.63, 5.581], [8.629, 7.543, 0.071], [0.382, 5.237, 7.997], [5.1, 10.105, 2.933], [0.615, 7.805, 7.761], [5.924, 4.563, 0.966], [2.385, 1.589, 1.821], [8.922, 8.444, 4.892], [0.191, 10.383, 7.043], [1.233, 2.861, 3.878], [5.856, 4.522, 3.981], [7.826, 2.845, 10.549], [0.31, 5.238, 1.55], [4.975, 2.718, 8.848], [4.407, 5.737, 9.427], [8.65, 5.008, 6.189], [9.432, 6.61, 3.228], [8.519, 8.942, 2.325], [5.462, 8.02, 1.217], [2.84, 0.829, 4.401], [9.538, 3.982, 3.58], [8.432, 1.786, 7.134], [1.989, 9.623, 8.957], [6.889, 7.195, 3.531], [7.293, 7.058, 7.384], [5.248, 8.329, 6.127], [2.447, 9.086, 6.349], [3.14, 9.184, 1.223], [3.715, 4.974, 5.335], [7.077, 0.654, 4.591], [6.248, 4.64, 7.024], [8.599, 10.295, 0.103], [2.627, 3.99, 10.208], [1.843, 6.514, 9.894], [0.157, 8.97, 0.974], [3.066, 1.21, 9.778], [4.571, 0.371, 7.833], [7.061, 2.701, 2.485], [3.905, 7.765, 3.319], [3.742, 3.129, 3.301], [8.121, 5.148, 8.864], [2.774, 2.5, 7.407], [9.718, 1.701, 4.799]], "Si": [[1.363, 9.323, 7.506], [9.589, 5.176, 2.464], [7.596, 5.421, 7.357], [4.424, 8.859, 2.187], [3.118, 5.507, 10.387], [6.309, 8.396, 7.341], [4.536, 3.806, 4.583], [7.272, 3.667, 1.228], [3.782, 1.682, 8.387], [10.277, 2.465, 3.48], [1.414, 6.447, 8.308], [8.317, 7.831, 3.521], [9.134, 8.89, 0.743], [2.521, 1.984, 3.37]], "Y": [[8.722, 10.475, 5.848], [4.08, 9.695, 9.805], [5.31, 6.087, 2.603], [4.165, 4.436, 7.554], [3.317, 7.279, 5.474]]}}, "structure_relaxed_by_dft": {"cubic_cell_side_angstrom": 10.579, "positions_angstrom": {"La": [[4.764, 0.078, 5.372], [7.092, 0.44, 2.088], [1.557, 7.354, 2.14], [4.218, 2.636, 0.709], [10.206, 6.6, 5.741], [10.041, 4.221, 9.979], [0.87, 0.631, 0.253], [7.429, 3.032, 5.113], [7.16, 1.11, 8.951], [0.421, 2.146, 6.963], [6.672, 6.689, 10.083]], "O": [[7.244, 9.731, 7.222], [5.588, 0.587, 0.22], [10.118, 1.953, 1.941], [2.736, 6.287, 7.447], [8.403, 4.876, 1.419], [5.661, 8.421, 8.805], [0.053, 2.193, 9.182], [1.402, 6.903, 4.455], [3.307, 5.844, 1.378], [5.072, 2.557, 5.58], [8.705, 7.554, 0.105], [0.377, 5.281, 8.008], [5.078, 10.091, 2.95], [0.633, 7.821, 7.697], [5.945, 4.583, 1.01], [2.407, 1.577, 1.847], [8.831, 8.394, 4.874], [0.24, 10.354, 6.925], [1.236, 2.843, 3.9], [5.761, 4.579, 4.068], [7.756, 2.786, 0.0], [0.357, 5.252, 1.529], [4.967, 2.699, 8.882], [4.439, 5.836, 9.509], [8.607, 4.965, 6.216], [9.478, 6.648, 3.163], [8.505, 8.989, 2.328], [5.391, 8.041, 1.175], [2.808, 0.823, 4.451], [9.592, 4.062, 3.6], [8.426, 1.765, 7.058], [1.961, 9.663, 8.936], [6.91, 7.122, 3.384], [7.374, 7.061, 7.427], [5.296, 8.251, 6.117], [2.55, 9.079, 6.36], [3.086, 9.206, 1.255], [3.597, 4.837, 5.463], [7.036, 0.632, 4.569], [6.163, 4.704, 7.073], [8.629, 10.309, 0.098], [2.648, 4.059, 10.038], [1.836, 6.582, 9.903], [0.185, 9.024, 1.042], [3.072, 1.192, 9.814], [4.601, 0.346, 7.884], [7.084, 2.737, 2.55], [3.861, 7.761, 3.326], [3.755, 3.106, 3.341], [8.1, 5.094, 8.881], [2.784, 2.43, 7.425], [9.649, 1.705, 4.65]], "Si": [[1.406, 9.329, 7.463], [9.634, 5.198, 2.432], [7.562, 5.399, 7.384], [4.383, 8.864, 2.19], [3.104, 5.565, 10.379], [6.354, 8.378, 7.324], [4.501, 3.767, 4.668], [7.279, 3.667, 1.254], [3.791, 1.646, 8.415], [10.292, 2.528, 3.413], [1.408, 6.489, 8.317], [8.306, 7.816, 3.454], [9.172, 8.925, 0.753], [2.53, 1.974, 3.406]], "Y": [[8.687, 10.482, 5.77], [4.101, 9.642, 9.821], [5.237, 6.061, 2.605], [4.099, 4.434, 7.689], [3.329, 7.216, 5.522]]}}, "run_times": ["a learned potential's quench at 7 K/ps in LAMMPS, 4 melts to a run, 4 runs (402 atoms): 3,534 to 3,935 s each on 4 vCPUs (AMD EPYC).", "a learned potential's quench of 6 small cells in LAMMPS (82 atoms): 274 s on 4 vCPUs (AMD EPYC).", "r²SCAN relaxation, 6 runs (82 atoms): 65 to 102 s each on 16 vCPUs (Intel Xeon).", "r²SCAN single point, 6 runs (82 atoms): 9 to 16 s each on 16 vCPUs (Intel Xeon).", "HSE06 single point, 6 runs (82 atoms): 19 to 41 s each on 16 vCPUs (Intel Xeon)."]}